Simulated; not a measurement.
{"subject": "A substitution in water: the Ge–O bond of GeH(SiH₃)₂–OH, attacked in water by OH⁻, with 3 further water molecules", "context": "The cluster is a free molecule that stands for one site of SiGe, with no lattice to hold it. The etchant is met in TMAH, KOH and ammonia baths. Clusters and etchants are crossed systematically, so this needn't be a workable etch, and one step's rate isn't a film's etch rate.", "cluster_smiles": "[SiH3][GeH:1]([SiH3])[OH:2]", "etchant_smiles": "[OH-:3]", "numbered_atoms": "1 is the centre, 2 leaves it, and 3 or an atom like it attacks. Protons on N, O, S and halogens are free to move, so the names are of the starting forms.", "total_charge": -1, "method": {"search": "A learned potential (OrbMol-v2), with a correction for the solvent that we fitted to DFT, searched at random for the complexes, intermediates and saddles, with protons passing directly or by way of the other molecules. It kept only paths on which the named etchant breaks the named bond, though a water may bind the centre too, and which leave the cluster's other bonds whole. So an attack by another of the molecules, on another bond or on a capping group may be faster. Most of that search ran on a quicker network that we taught to copy the potential, which then refined the lowest. All structures are closed shells, so no path by way of radicals, or of the solid's own electrons and holes, was searched.", "structures_and_vibrations": "B3LYP-D4 in PySCF, in a C-PCM continuum of water with SMD's radii (but at least 2 Å for metals), then converged the lowest candidates, followed each saddle downhill to both its ends by relaxations in short steps, and gave the vibrations, by differences of its forces. Its basis is def2-SVP on H to F, and def2-TZVP on heavier atoms without the main groups' f functions, with diffuse functions on N, chalcogens and halogens. Every structure, vibration and energy here is from DFT or beyond. ", "energies": "Final energies are single points by PySCF, in the def2-TZVPD basis with density fitting, in SMD's continuum of water at 25 °C, with SMD18's radii for Br and I and at least 2 Å for each metal. Elements past Kr have def2's scalar-relativistic core potentials, and there is no other relativity, no spin–orbit coupling and no counterpoise correction. The second continuum is C-PCM, with 1.2 times the van der Waals radii (1.32 Å for H, and at least 2.4 Å for metals) and no surface tensions. The values in a vacuum are on the same structures. There most ions with two or more negative charges don't bind their last electrons, which only the basis holds in.", "charges_and_bond_orders": "Charges, Wiberg's bond orders (both in intrinsic atomic orbitals) and frontier levels are ωB97M-V's in SMD. Atoms are numbered by their lines in that point's own structure, and angles are in degrees.", "free_energies": "A free energy adds to each method's energy the zero-point and thermal terms of a rigid rotor and harmonic oscillator, with Grimme's free-rotor entropy for soft modes, at 1 mol/L. Each state is the lowest arrangement that was found for it, with no symmetry number or entropy of conformers, so values are for one bond. Changes of conformer and of hydrogen bonds, the moves of protons away from an intermediate's centre or within the reactants' and products' complexes, and a metal's uptake of water are all taken to be fast.", "barriers_and_rates": "The barrier is the largest rise in free energy along the path, from the separate reactants, their complex, or any intermediate that is reached before that rise's top. B3LYP-D4, with estimated thermal terms, judges which minima off the path are so reached. But where such a minimum seemed deep enough to raise the barrier, and its way in lay within about 30 kJ/mol of that top, ωB97M-V at 25 °C settles it for all methods. Every method's barrier is along the path that is lowest by ωB97M-V, which needn't be its own lowest. Rates are Eyring's, with no tunnelling or recrossing. The continuum is that of pure water at 25 °C at every temperature, which is a rough stand-in for a hot or concentrated bath, and its own entropy is counted in the energy. Bringing molecules together costs a gas's entropy here, so a barrier from the separate reactants probably grows too fast with temperature, by roughly 15 kJ/mol in 100 K, and these rates give no reliable activation energy."}, "known_errors": "These calculations missed their check against measurements, in every method. On 31 measured rates of molecules in water, ωB97M-V's barriers are 13 kJ/mol (17%) off on average, which is over a hundredfold in rate. It orders 49 of 53 clearly different pairs of molecules' rates rightly, but its differences are about as far off as the measured ones are large. Against 19 etch rates of Si, Ge and their compounds, each taken as one site's barrier, it's 27 kJ/mol (30%) off, and orders only 16 of 21 clear pairs rightly, so it doesn't predict selectivities. Its 22 activation energies are 30 kJ/mol (51%) too low on average. No molecule tested an oxidation, fluoride's attack on Si, or any bond of Si or Ge but Si–O, and nothing tested HfO₂, ZrO₂, a low-k film or any III–V compound but AlN. Water's own path also runs in such a bath, so a barrier above water's doesn't mean that this etchant slows the step. In our own tests, three new searches in place of the one, with an earlier and less thorough way of following them up, moved 102 barriers by 4 kJ/mol (6%) on average, 13 of them by over 10, and by at most 26. Converging and vibrating the structures again in a triple-zeta basis on every atom moved 21 smaller cases' barriers by 1.2 kJ/mol (1.4%) on average, and by at most 4. The forces leave out the grid's response. Adding it, on a finer grid, moved 34 structures' free energies by 0.3 kJ/mol on average (0.4% of a typical barrier), and by at most 3.", "separate_reactants": {"about": "The zero of every level is the cluster alone at 1 mol/L, and the etchant together with its waters at 1 mol/L, each in the continuum.", "cluster": {"centre": "Ge2", "centre's_charge": 0.5, "centre's_neighbours": [{"atoms": "Ge2–O1", "group": "OH, which leaves", "length_ang": 1.845, "bond_order": 0.73, "charge": -0.89, "hydrogen_bonds_accepted": 0}, {"atoms": "Ge2–Si3", "group": "SiH₃", "length_ang": 2.402, "bond_order": 0.96, "charge": 0.42, "angle_from_the_leaving_atom": 108}, {"atoms": "Ge2–Si4", "group": "SiH₃", "length_ang": 2.402, "bond_order": 0.96, "charge": 0.42, "angle_from_the_leaving_atom": 108}, {"atoms": "Ge2–H6", "group": "H", "length_ang": 1.542, "bond_order": 0.95, "charge": -0.08, "angle_from_the_leaving_atom": 101}], "highest_filled_eV": -9.269, "lowest_empty_eV": 0.856}, "etchant_with_its_waters": {"molecules": "OH⁻ + 3 H₂O", "highest_filled_eV": -9.85}}, "mechanism": "associative: the centre takes a new group, and the bond breaks afterwards", "lowest_path_found": [{"point": "the reactants' complex", "molecules": "GeSi₂H₇O⁻ + 4 H₂O", "free_energy_at_25_C_kJ_per_mol": {"ωB97M-V": 12.9, "PBE0-D3(BJ)": 8.2, "r²SCAN-D4": 4.0, "LC-ωPBE-D3(BJ)": 13.8, "ωB97M-V in C-PCM": 8.6}, "energy_without_thermal_terms_by_ωB97M-V_kJ_per_mol": -48.3, "centre": "Ge2", "centre's_charge": 0.49, "centre's_neighbours": [{"atoms": "Ge2–O4", "group": "O, which leaves", "length_ang": 1.788, "bond_order": 0.86, "charge": -0.96, "hydrogen_bonds_accepted": 3}, {"atoms": "Ge2–Si1", "group": "SiH₃", "length_ang": 2.405, "bond_order": 0.96, "charge": 0.38, "angle_from_the_leaving_atom": 109}, {"atoms": "Ge2–Si3", "group": "SiH₃", "length_ang": 2.404, "bond_order": 0.96, "charge": 0.38, "angle_from_the_leaving_atom": 108}, {"atoms": "Ge2–H12", "group": "H", "length_ang": 1.557, "bond_order": 0.92, "charge": -0.11, "angle_from_the_leaving_atom": 109}], "imaginary_modes_counted_as_real_per_cm": ["52i"]}, {"point": "saddle 1", "what": "Between the two ends of its descents, Ge2–O5 forms and H23 moves from O5 to O8.", "unstable_mode_per_cm": "712i", "that_mode_mostly_changes": ["O8–H23", "O5–H23"], "free_energy_at_25_C_kJ_per_mol": {"ωB97M-V": 32.7, "PBE0-D3(BJ)": 35.6, "r²SCAN-D4": 28.4, "LC-ωPBE-D3(BJ)": 37.2, "ωB97M-V in C-PCM": 28.4}, "energy_without_thermal_terms_by_ωB97M-V_kJ_per_mol": -23.8, "centre": "Ge2", "centre's_charge": 0.49, "centre's_neighbours": [{"atoms": "Ge2–O4", "group": "OH, which leaves", "length_ang": 1.882, "bond_order": 0.65, "charge": -0.93, "hydrogen_bonds_accepted": 0}, {"atoms": "Ge2–Si1", "group": "SiH₃", "length_ang": 2.391, "bond_order": 0.97, "charge": 0.41, "angle_from_the_leaving_atom": 106}, {"atoms": "Ge2–Si3", "group": "SiH₃", "length_ang": 2.39, "bond_order": 0.97, "charge": 0.42, "angle_from_the_leaving_atom": 106}, {"atoms": "Ge2–O5", "group": "OH₂", "length_ang": 2.647, "bond_order": 0.12, "charge": -0.83, "hydrogen_bonds_accepted": 1, "angle_from_the_leaving_atom": 174}, {"atoms": "Ge2–H12", "group": "H", "length_ang": 1.538, "bond_order": 0.95, "charge": -0.09, "angle_from_the_leaving_atom": 97}], "other_changing_bonds": [{"atoms": "O5–H23", "length_ang": 1.171, "bond_order": 0.47}, {"atoms": "O8–H23", "length_ang": 1.259, "bond_order": 0.4}]}, {"point": "intermediate 1", "what": "an adduct", "molecules": "GeSi₂H₉O₂⁻ + 3 H₂O", "free_energy_at_25_C_kJ_per_mol": {"ωB97M-V": 29.5, "PBE0-D3(BJ)": 35.4, "r²SCAN-D4": 28.7, "LC-ωPBE-D3(BJ)": 37.3, "ωB97M-V in C-PCM": 23.7}, "energy_without_thermal_terms_by_ωB97M-V_kJ_per_mol": -41.0, "centre": "Ge2", "centre's_charge": 0.5, "centre's_neighbours": [{"atoms": "Ge2–O4", "group": "OH, which leaves", "length_ang": 2.082, "bond_order": 0.41, "charge": -0.93, "hydrogen_bonds_accepted": 1}, {"atoms": "Ge2–Si1", "group": "SiH₃", "length_ang": 2.395, "bond_order": 0.96, "charge": 0.38, "angle_from_the_leaving_atom": 91}, {"atoms": "Ge2–Si3", "group": "SiH₃", "length_ang": 2.39, "bond_order": 0.96, "charge": 0.41, "angle_from_the_leaving_atom": 92}, {"atoms": "Ge2–O5", "group": "OH", "length_ang": 2.064, "bond_order": 0.42, "charge": -0.93, "hydrogen_bonds_accepted": 1, "angle_from_the_leaving_atom": 170}, {"atoms": "Ge2–H12", "group": "H", "length_ang": 1.539, "bond_order": 0.93, "charge": -0.1, "angle_from_the_leaving_atom": 85}], "imaginary_modes_counted_as_real_per_cm": ["26i"]}, {"point": "saddle 2", "what": "Between the two ends of its descents, Ge2–O4 breaks and H19 moves from O6 to O4.", "unstable_mode_per_cm": "830i", "that_mode_mostly_changes": ["O6–H19", "O4–H19"], "free_energy_at_25_C_kJ_per_mol": {"ωB97M-V": 36.9, "PBE0-D3(BJ)": 40.9, "r²SCAN-D4": 32.4, "LC-ωPBE-D3(BJ)": 41.8, "ωB97M-V in C-PCM": 33.4}, "energy_without_thermal_terms_by_ωB97M-V_kJ_per_mol": -23.4, "centre": "Ge2", "centre's_charge": 0.48, "centre's_neighbours": [{"atoms": "Ge2–O4", "group": "OH₂, which leaves", "length_ang": 2.491, "bond_order": 0.18, "charge": -0.88, "hydrogen_bonds_accepted": 0}, {"atoms": "Ge2–Si1", "group": "SiH₃", "length_ang": 2.39, "bond_order": 0.97, "charge": 0.41, "angle_from_the_leaving_atom": 81}, {"atoms": "Ge2–Si3", "group": "SiH₃", "length_ang": 2.387, "bond_order": 0.97, "charge": 0.43, "angle_from_the_leaving_atom": 81}, {"atoms": "Ge2–O5", "group": "OH", "length_ang": 1.917, "bond_order": 0.59, "charge": -0.9, "hydrogen_bonds_accepted": 1, "angle_from_the_leaving_atom": 170}, {"atoms": "Ge2–H12", "group": "H", "length_ang": 1.533, "bond_order": 0.94, "charge": -0.09, "angle_from_the_leaving_atom": 77}], "other_changing_bonds": [{"atoms": "O4–H19", "length_ang": 1.188, "bond_order": 0.46}, {"atoms": "O6–H19", "length_ang": 1.243, "bond_order": 0.41}]}, {"point": "the products' complex", "molecules": "GeSi₂H₇O⁻ + 4 H₂O", "free_energy_at_25_C_kJ_per_mol": {"ωB97M-V": 12.6, "PBE0-D3(BJ)": 7.7, "r²SCAN-D4": 3.8, "LC-ωPBE-D3(BJ)": 13.2, "ωB97M-V in C-PCM": 9.0}, "energy_without_thermal_terms_by_ωB97M-V_kJ_per_mol": -49.2, "centre": "Ge2", "centre's_charge": 0.49, "centre's_neighbours": [{"atoms": "Ge2–O4", "group": "OH₂, which leaves", "length_ang": 4.621, "bond_order": 0, "charge": -0.88, "hydrogen_bonds_accepted": 0}, {"atoms": "Ge2–Si1", "group": "SiH₃", "length_ang": 2.404, "bond_order": 0.96, "charge": 0.38}, {"atoms": "Ge2–Si3", "group": "SiH₃", "length_ang": 2.405, "bond_order": 0.96, "charge": 0.38}, {"atoms": "Ge2–O5", "group": "O", "length_ang": 1.788, "bond_order": 0.86, "charge": -0.96, "hydrogen_bonds_accepted": 3}, {"atoms": "Ge2–H12", "group": "H", "length_ang": 1.557, "bond_order": 0.92, "charge": -0.11}], "imaginary_modes_counted_as_real_per_cm": ["49i"]}], "barrier": {"at_25_C_kJ_per_mol": {"ωB97M-V": 36.9, "PBE0-D3(BJ)": 40.9, "r²SCAN-D4": 32.4, "LC-ωPBE-D3(BJ)": 41.8, "ωB97M-V in C-PCM": 33.4}, "range_over_the_methods_kJ_per_mol": 9.4, "that_range_as_percent_of_ωB97M-V's_barrier": 26, "by_ωB97M-V_it_runs": "from the separate reactants to saddle 2", "its_parts_by_ωB97M-V_kJ_per_mol": {"energy_in_a_vacuum": -77.6, "the_continuum": 54.3, "zero_point_energy": 3.4, "thermal_enthalpy": -2.4, "minus_T_times_entropy": 59.2}, "the_same_rise_by_the_structures'_B3LYP-D4_kJ_per_mol": 41.2}, "rates": [{"celsius": 25, "barrier_by_ωB97M-V_kJ_per_mol": 36.9, "log10_of_the_rate_per_second_with_1_mol_per_L_of_etchant": {"ωB97M-V": 6.3, "PBE0-D3(BJ)": 5.6, "r²SCAN-D4": 7.1, "LC-ωPBE-D3(BJ)": 5.5, "ωB97M-V in C-PCM": 6.9}, "log10_of_the_dilute_rate_constant_from_the_separate_reactants_by_ωB97M-V_L_per_mol_s": 6.3}, {"celsius": 80, "barrier_by_ωB97M-V_kJ_per_mol": 47.5, "log10_of_the_rate_per_second_with_1_mol_per_L_of_etchant": {"ωB97M-V": 5.8, "PBE0-D3(BJ)": 5.2, "r²SCAN-D4": 6.5, "LC-ωPBE-D3(BJ)": 5.1, "ωB97M-V in C-PCM": 6.3}}], "starts_in_the_search": 10529, "series": ["Ge–OH, with H or SiH₃ on the centre, in which what changes is the number of SiH₃ groups on the centre", "GeH(SiH₃)₂–OH with each etchant"], "structures_ang": {"the separate cluster": ["O -0.062 -1.923 1.148", "Ge 0.509 -0.267 0.570", "Si -1.205 1.333 1.089", "Si 1.058 -0.444 -1.761", "H -0.868 -2.200 0.685", "H 1.766 -0.060 1.440", "H -2.443 0.994 0.341", "H -0.759 2.695 0.695", "H -1.500 1.316 2.546", "H -0.163 -0.792 -2.533", "H 1.589 0.853 -2.253", "H 2.079 -1.503 -1.968"], "the reactants' complex": ["Si -2.384 1.016 0.185", "Ge -0.073 1.174 0.832", "Si 1.108 2.762 -0.533", "O 0.695 -0.427 0.632", "O -0.705 -2.339 1.685", "O 3.306 -0.432 0.738", "O 0.411 -1.217 -1.838", "O -1.703 -2.805 -0.893", "H -3.091 -0.033 0.966", "H -2.495 0.672 -1.258", "H -3.089 2.310 0.403", "H 0.011 1.607 2.325", "H 2.526 2.902 -0.102", "H 1.102 2.304 -1.950", "H 0.473 4.107 -0.481", "H 0.545 -0.881 -0.886", "H -0.120 -1.591 1.311", "H 2.293 -0.420 0.697", "H 3.588 -0.253 -0.170", "H -0.088 -3.024 1.981", "H 0.142 -0.434 -2.341", "H -1.430 -2.734 0.051", "H -1.022 -2.265 -1.353"], "saddle 1": ["Si -1.334 -1.409 1.882", "Ge -1.442 0.632 0.642", "Si -2.329 0.453 -1.570", "O -2.625 1.748 1.591", "O 0.396 -0.735 -0.683", "O 3.673 1.124 -0.155", "O 1.616 1.243 -2.105", "O 2.404 -1.020 0.652", "H -0.007 -1.577 2.530", "H -2.369 -1.427 2.954", "H -1.580 -2.573 0.992", "H -0.191 1.519 0.763", "H -2.432 -0.974 -1.970", "H -1.480 1.165 -2.558", "H -3.697 1.042 -1.635", "H 0.140 -1.590 -1.058", "H -3.509 1.355 1.640", "H 3.228 0.286 0.207", "H 4.542 0.835 -0.471", "H 2.404 1.303 -1.523", "H 1.098 0.508 -1.689", "H 2.148 -1.000 1.585", "H 1.345 -0.909 -0.020"], "intermediate 1": ["Si -0.840 -1.619 -0.121", "Ge -0.389 0.709 -0.455", "Si -1.954 2.027 -1.690", "O -1.313 1.176 1.350", "O 0.819 0.364 -2.092", "O 0.339 0.107 3.093", "O 2.758 -0.568 1.814", "O 2.727 -1.053 -0.959", "H -2.232 -1.805 0.378", "H -0.706 -2.398 -1.384", "H 0.074 -2.227 0.882", "H 0.847 1.388 0.160", "H -1.580 3.469 -1.642", "H -2.014 1.628 -3.124", "H -3.326 1.904 -1.125", "H -2.220 0.836 1.396", "H 0.351 -0.125 -2.785", "H -0.058 -0.715 3.416", "H -0.345 0.497 2.459", "H 1.869 -0.338 2.167", "H 2.644 -0.722 0.849", "H 2.546 -1.988 -1.138", "H 2.003 -0.545 -1.448"], "saddle 2": ["Si -0.829 -1.739 0.162", "Ge -0.328 0.328 -0.928", "Si -2.180 1.505 -1.868", "O -1.322 1.242 1.165", "O 0.712 -0.251 -2.430", "O 0.525 0.877 2.700", "O 2.626 -0.281 1.602", "O 2.808 -1.395 -0.976", "H -0.598 -2.884 -0.763", "H -0.001 -1.951 1.375", "H -2.261 -1.759 0.564", "H 0.793 1.206 -0.358", "H -2.058 2.966 -1.623", "H -2.269 1.292 -3.339", "H -3.449 1.029 -1.259", "H -2.118 0.797 1.489", "H 0.234 -0.899 -2.971", "H 1.812 0.160 2.013", "H -0.450 1.041 1.947", "H 0.220 0.329 3.437", "H 3.340 0.362 1.713", "H 2.108 -1.010 -1.553", "H 2.684 -0.965 -0.099"], "the products' complex": ["Si -2.346 -1.630 -0.841", "Ge -0.133 -1.386 0.066", "Si 1.499 -1.159 -1.686", "O 2.122 2.611 -0.473", "O -0.098 0.076 1.094", "O -2.075 0.280 2.791", "O -0.649 2.159 -0.383", "O 2.305 0.852 1.702", "H -2.706 -0.412 -1.617", "H -2.434 -2.802 -1.756", "H -3.359 -1.805 0.235", "H 0.214 -2.636 0.928", "H 1.549 -2.387 -2.526", "H 1.153 -0.013 -2.569", "H 2.859 -0.923 -1.131", "H 2.315 2.009 0.281", "H 1.146 2.534 -0.564", "H -2.794 0.689 2.289", "H -1.314 0.193 2.126", "H -1.045 1.813 -1.196", "H -0.468 1.336 0.188", "H 2.890 0.094 1.553", "H 1.369 0.506 1.490"]}, "run_times": ["search by a learned potential (OrbMol-v2) plus a model of solvation, 3 runs (11 to 23 atoms): 15 to 1,198 s each on 16 vCPUs (AMD EPYC, Intel Xeon).", "convergence of saddles, with the descents to their ends, by B3LYP-D4 in C-PCM water, in PySCF, 2 runs (23 atoms): 481 to 614 s each on 8 vCPUs (Intel Xeon).", "relaxation of the lowest candidates by B3LYP-D4 in C-PCM water, in PySCF, 3 runs (23 atoms): 300 to 440 s each on 8 vCPUs (AMD EPYC, Intel Xeon).", "vibrations by B3LYP-D4 in C-PCM water, in PySCF, 5 runs (23 atoms): 545 to 660 s each on 16 vCPUs (AMD EPYC, Intel Xeon).", "relaxation of the lowest candidates by B3LYP-D4 in C-PCM water, in PySCF, 3 runs (3 to 12 atoms): 17 to 108 s each on 4 vCPUs (AMD EPYC).", "vibrations by B3LYP-D4 in C-PCM water, in PySCF, 3 runs (3 to 12 atoms): 7 to 249 s each on 4 vCPUs (AMD EPYC).", "search by a learned potential (OrbMol-v2) plus a model of solvation (3 atoms): 10 s on 4 vCPUs (AMD EPYC).", "def2-TZVPD single points in PySCF, in four functionals in SMD water, and in ωB97M-V also in C-PCM and a vacuum, 8 runs (3 to 23 atoms): 18 to 878 s each on 4 vCPUs (AMD EPYC, Intel Xeon)."]}